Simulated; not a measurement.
{"material": "F-43m BeSe(110) on R-3c Ga₂O₃(01-12)", "family": "junctions of semiconductors and insulators", "design": {"substrate": "Ga2O3 R-3c", "film": "BeSe", "fit": 1}, "method": "One abrupt interface between two stoichiometric slabs in vacuum, at 0 K, with the film strained to the substrate. Indices are on the axes of each space group's standard setting. Each crystal was relaxed beforehand in r²SCAN+rVV10 in VASP. The learned potential PET-MAD ranked its faces and endings, and with D3 chose the arrangement, and but for magnetic metals and some other magnets set the film's thinning and inner displacements and each slab's far face, which DFT holds as they are. r²SCAN+rVV10 in our DFT code (PAW, 480 eV, dipole correction) relaxed up to 6 Å on each side of the interface, and the same atoms of each slab alone, for up to three pairs of endings. The values are those of the pair with the highest work of separation less the cost of its two cuts, which is the potential's less what the bare slabs gain in DFT. Band edges are those of the unstrained bulk crystals in HSE06, plus any spin–orbit shift from r²SCAN in VASP, lined up by the atoms' potentials in each slab's middle, and followed to the interface along any field there.", "check_against_measurements": {"summary": "The valence offsets were compared with published measurements on 103 pairs, whatever face was measured, and the conduction offsets on 40, many of them derived from measured gaps. They were 0.91 and 0.93 eV off (root mean square). Half of the valence offsets were within 0.38 eV, but 19 missed by over 1 eV, and the worst by 3.9 eV. Sorted afterwards, those with a face that is said to be made neutral by a partly filled plane, or with a warning of a field, did no better than predicting no change, and those with a gap of over 6 eV were about 1.2 eV off. The work and the dipole are unchecked. About a fifth of the library was added after this comparison: most of its magnets, ordered alloys and semimetals, every crystal of over 24 atoms, and those with Pr, Nd or a noble gas.", "properties": {"valence offset": {"bar": "missed, with a mean error in a change of 0.92 eV, against a bar of 0.35 and 1.76 for predicting no change", "least_change_taken_as_resolved": "0.95 eV"}, "conduction offset": {"bar": "missed, with a mean error in a change of 0.70 eV, against a bar of 0.35 and 1.42 for predicting no change", "least_change_taken_as_resolved": "0.95 eV"}}}, "known_limit": "Our DFT code often warns that a k-mesh, which is shifted off Γ, lacks the crystal's symmetry. For 107 bulk crystals with that warning, the HSE06 gaps were within 0.1 eV of VASP's. Its effect on the slabs is untested.", "warnings": ["Nothing tests how far the two crystals would react in time, or whether this interface could be grown. Other faces, endings or oxygen contents can give very different values."], "substrate": {"formula": "Ga2O3", "space_group": "R-3c", "lattice_lengths_A": [4.985, 4.985, 13.421], "face": "(01-12)", "cells_in_the_ending": 1, "outer_planes_before_relaxing": "O₂, Ga₂ at 0.3 Å, O₂ at 1.1 Å, Ga₂ at 1.9 Å", "on_the_relaxed_bare_face": "each element's outermost atom lies at a depth of 0.0 Å for O and 0.4 Å for Ga", "hse06_gap_eV": 4.63, "r2scan_rvv10_gap_without_spin_orbit_coupling_eV": 3.53, "spin_orbit_coupling_included": true, "bare_ionisation_energy_eV": 8.15, "bare_electron_affinity_eV": 3.52}, "film": {"formula": "BeSe", "space_group": "F-43m", "lattice_lengths_A": [5.156, 5.156, 5.156], "face": "(110)", "cells_in_the_ending": 1, "outer_planes_before_relaxing": "BeSe, BeSe at 1.8 Å", "on_the_relaxed_bare_face": "each element's outermost atom lies at a depth of 0.0 Å for Se and 0.6 Å for Be", "note": "The lattice lengths are the unstrained crystal's, and the bare levels the strained film's.", "hse06_gap_eV": 3.34, "r2scan_rvv10_gap_without_spin_orbit_coupling_eV": 3.06, "spin_orbit_coupling_included": true, "bare_ionisation_energy_eV": 6.26, "bare_electron_affinity_eV": 2.93}, "fit": "3 cells of BeSe(110) on 2 of Ga₂O₃(01-12), with [001] along [2-1-10], in 53.0 Å² and 160 atoms; the film is strained by −2.7% and −3.3% in the plane and +1.8% along its normal", "values": {"valence_offset_eV": 3.43, "conduction_offset_eV": 2.13, "work_of_separation_J_per_m2": 1.39, "shortest_distance_across_A": 1.58, "interface_dipole_eV": 1.54, "alignment": "staggered (type II), with the lower conduction edge in Ga₂O₃ and the higher valence edge in BeSe"}, "standard_errors": {}, "definitions": {"valence_offset_eV": "The film's valence edge less the substrate's.", "conduction_offset_eV": "The film's conduction edge less the substrate's.", "work_of_separation_J_per_m2": "The energy to part the interface into two relaxed slabs, with the film still strained.", "shortest_distance_across_A": "The shortest distance between an atom of the substrate and one of the film.", "interface_dipole_eV": "How far joining raises the film's levels against the substrate's, from where a common vacuum level puts them."}, "search": ["the learned potential PET-MAD, with D3's dispersion, relaxed 32 placings, and has a work of separation of 1.51 J/m² for this one", "Ga₂O₃ ends, before relaxing and in one cell of its face, in O₂, Ga₂ at 0.3 Å, O₂ at 1.1 Å, Ga₂ at 1.9 Å", "BeSe ends, before relaxing and in one cell of its face, in BeSe, BeSe at 1.8 Å"], "other_endings": [], "bonding": "shortest distance across 1.58 Å (Be–O, the film's atom first); contacts within 1.17 times their covalent radii and 0.7 Å of both atoms' shortest: Be–O 5.7 per nm² at 1.58–1.62 Å, Se–Ga 5.7 per nm² at 2.48 Å", "structure": {"cell_A": [[4.985, 0.0, 0.0], [0.0, 10.639, 0.0], [0.0, 0.0, 50.4]], "symbols": "O O Ga Ga O O Ga Ga O O O O Ga Ga O O Ga Ga O O O O Ga Ga O O Ga Ga O O O O Ga Ga O O Ga Ga O O O O Ga Ga O O Ga Ga O O O O Ga Ga O O Ga Ga O O O O Ga Ga O O Ga Ga O O O O Ga Ga O O Ga Ga O O O O Ga Ga O O Ga Ga O O O O Ga Ga O O Ga Ga O O Be Se Be Se Be Se Be Se Be Se Be Se Be Se Be Se Be Se Be Se Be Se Be Se Be Se Be Se Be Se Be Se Be Se Be Se Be Se Be Se Be Se Be Se Be Se Be Se Be Se Be Se Be Se Be Se Be Se Be Se", "substrate_atoms": 100, "positions_from_the_learned_potential_A": [[0.73, 3.52, 7.51], [1.76, 0.87, 7.51], [2.32, 2.64, 7.94], [0.18, 5.3, 7.94], [4.03, 1.43, 8.5], [3.45, 4.09, 8.5], [4.94, 2.93, 9.31], [2.54, 0.27, 9.31], [1.71, 2.19, 9.74], [0.78, 4.85, 9.74], [3.26, 0.43, 11.1], [4.22, 3.09, 11.1], [0.0, 4.99, 11.47], [2.49, 2.33, 11.47], [1.51, 3.79, 12.23], [0.98, 1.13, 12.23], [2.49, 5.26, 12.99], [4.99, 2.6, 12.99], [4.23, 4.5, 13.33], [3.25, 1.84, 13.33], [0.76, 2.76, 14.76], [1.74, 0.1, 14.76], [2.49, 2.0, 15.09], [4.99, 4.66, 15.09], [4.01, 0.81, 15.86], [3.47, 3.47, 15.86], [4.99, 2.28, 16.62], [2.49, 4.94, 16.62], [1.74, 1.52, 16.96], [0.76, 4.18, 16.96], [3.25, 5.1, 18.39], [4.23, 2.44, 18.39], [4.99, 4.33, 18.72], [2.49, 1.67, 18.72], [1.52, 3.11, 19.5], [0.98, 0.46, 19.54], [2.51, 4.61, 20.21], [0.01, 1.95, 20.23], [4.23, 3.81, 20.56], [3.27, 1.17, 20.61], [0.78, 2.07, 22.11], [1.75, 4.65, 21.9], [2.54, 1.33, 22.33], [0.04, 4.0, 22.26], [3.9, 0.22, 23.25], [3.51, 2.83, 23.12], [0.01, 1.72, 23.94], [2.51, 4.38, 23.69], [1.36, 0.61, 24.73], [0.96, 3.55, 24.38], [0.73, 8.84, 7.51], [1.76, 6.18, 7.51], [2.32, 7.96, 7.94], [0.18, 10.62, 7.94], [4.03, 6.75, 8.5], [3.45, 9.41, 8.5], [4.94, 8.25, 9.31], [2.54, 5.59, 9.31], [1.71, 7.51, 9.74], [0.78, 10.17, 9.74], [3.26, 5.75, 11.1], [4.22, 8.41, 11.1], [0.0, 10.3, 11.47], [2.49, 7.65, 11.47], [1.51, 9.11, 12.23], [0.98, 6.45, 12.23], [2.49, 10.58, 12.99], [4.99, 7.92, 12.99], [4.23, 9.82, 13.33], [3.25, 7.16, 13.33], [0.76, 8.08, 14.76], [1.74, 5.42, 14.76], [2.49, 7.32, 15.09], [4.99, 9.98, 15.09], [4.01, 6.13, 15.86], [3.47, 8.79, 15.86], [4.99, 7.6, 16.62], [2.49, 10.26, 16.62], [1.74, 6.84, 16.96], [0.76, 9.5, 16.96], [3.25, 10.42, 18.39], [4.23, 7.76, 18.39], [4.99, 9.65, 18.72], [2.49, 6.99, 18.72], [1.5, 8.47, 19.51], [0.98, 5.8, 19.49], [2.46, 9.93, 20.28], [0.01, 7.28, 20.25], [4.19, 9.19, 20.62], [3.26, 6.54, 20.61], [0.8, 7.52, 22.0], [1.69, 10.12, 22.17], [2.57, 6.81, 22.37], [4.92, 9.39, 22.36], [4.1, 5.43, 23.0], [3.61, 8.21, 23.23], [0.14, 6.86, 23.82], [2.49, 9.63, 24.21], [1.86, 6.1, 24.0], [1.05, 8.46, 24.61], [2.6, 2.46, 42.32], [1.58, 0.68, 42.89], [0.49, 0.69, 40.95], [4.19, 2.46, 40.86], [2.96, 2.46, 39.01], [1.68, 0.69, 39.05], [0.48, 0.69, 37.19], [4.19, 2.46, 37.19], [2.97, 2.46, 35.33], [1.7, 0.69, 35.33], [0.48, 0.69, 33.48], [4.19, 2.46, 33.48], [2.97, 2.46, 31.62], [1.7, 0.69, 31.62], [0.42, 0.7, 29.83], [4.19, 2.49, 29.8], [2.91, 2.41, 28.0], [1.64, 0.67, 28.04], [0.58, 0.6, 26.11], [4.12, 2.37, 26.19], [2.6, 6.0, 42.32], [1.58, 4.23, 42.89], [0.49, 4.23, 40.95], [4.19, 6.01, 40.86], [2.96, 6.01, 39.01], [1.68, 4.23, 39.05], [0.48, 4.23, 37.19], [4.19, 6.01, 37.19], [2.97, 6.01, 35.33], [1.7, 4.23, 35.33], [0.48, 4.23, 33.48], [4.19, 6.01, 33.48], [2.97, 6.01, 31.62], [1.7, 4.23, 31.62], [0.52, 4.25, 29.69], [4.17, 6.0, 29.74], [2.99, 6.03, 27.82], [1.73, 4.22, 27.8], [0.45, 4.05, 25.81], [4.37, 6.03, 26.05], [2.6, 9.55, 42.32], [1.58, 7.78, 42.89], [0.49, 7.78, 40.95], [4.19, 9.55, 40.86], [2.96, 9.55, 39.01], [1.68, 7.78, 39.05], [0.48, 7.78, 37.19], [4.19, 9.55, 37.19], [2.97, 9.55, 35.33], [1.7, 7.78, 35.33], [0.48, 7.78, 33.48], [4.19, 9.55, 33.48], [2.97, 9.55, 31.62], [1.7, 7.78, 31.62], [0.48, 7.75, 29.76], [4.2, 9.54, 29.84], [2.9, 9.57, 28.08], [1.69, 7.8, 27.92], [0.51, 8.08, 26.03], [3.98, 9.63, 26.24]], "relaxed_positions_A": [[0.73, 3.52, 7.51], [1.76, 0.87, 7.51], [2.32, 2.64, 7.94], [0.18, 5.3, 7.94], [4.03, 1.43, 8.5], [3.45, 4.09, 8.5], [4.94, 2.93, 9.31], [2.54, 0.27, 9.31], [1.71, 2.19, 9.74], [0.78, 4.85, 9.74], [3.26, 0.43, 11.1], [4.22, 3.09, 11.1], [0.0, 4.99, 11.47], [2.49, 2.33, 11.47], [1.51, 3.79, 12.23], [0.98, 1.13, 12.23], [2.49, 5.26, 12.99], [4.99, 2.6, 12.99], [4.23, 4.5, 13.33], [3.25, 1.84, 13.33], [0.76, 2.76, 14.76], [1.74, 0.1, 14.76], [2.49, 2.0, 15.09], [4.99, 4.66, 15.09], [4.01, 0.81, 15.86], [3.47, 3.47, 15.86], [4.99, 2.28, 16.62], [2.49, 4.94, 16.62], [1.74, 1.52, 16.96], [0.76, 4.18, 16.96], [3.25, 5.1, 18.39], [4.23, 2.44, 18.39], [4.99, 4.33, 18.72], [2.49, 1.67, 18.72], [1.52, 3.12, 19.48], [0.98, 0.48, 19.51], [2.51, 4.61, 20.21], [0.01, 1.95, 20.25], [4.25, 3.82, 20.55], [3.26, 1.18, 20.6], [0.78, 2.07, 22.09], [1.75, 4.66, 21.9], [2.53, 1.32, 22.33], [0.05, 4.0, 22.28], [3.91, 0.21, 23.23], [3.5, 2.84, 23.09], [-0.0, 1.73, 23.93], [2.52, 4.39, 23.69], [1.38, 0.62, 24.69], [0.93, 3.57, 24.32], [0.73, 8.84, 7.51], [1.76, 6.18, 7.51], [2.32, 7.96, 7.94], [0.18, 10.62, 7.94], [4.03, 6.75, 8.5], [3.45, 9.41, 8.5], [4.94, 8.25, 9.31], [2.54, 5.59, 9.31], [1.71, 7.51, 9.74], [0.78, 10.17, 9.74], [3.26, 5.75, 11.1], [4.22, 8.41, 11.1], [0.0, 10.3, 11.47], [2.49, 7.65, 11.47], [1.51, 9.11, 12.23], [0.98, 6.45, 12.23], [2.49, 10.58, 12.99], [4.99, 7.92, 12.99], [4.23, 9.82, 13.33], [3.25, 7.16, 13.33], [0.76, 8.08, 14.76], [1.74, 5.42, 14.76], [2.49, 7.32, 15.09], [4.99, 9.98, 15.09], [4.01, 6.13, 15.86], [3.47, 8.79, 15.86], [4.99, 7.6, 16.62], [2.49, 10.26, 16.62], [1.74, 6.84, 16.96], [0.76, 9.5, 16.96], [3.25, 10.42, 18.39], [4.23, 7.76, 18.39], [4.99, 9.65, 18.72], [2.49, 6.99, 18.72], [1.5, 8.48, 19.49], [0.98, 5.81, 19.47], [2.46, 9.93, 20.3], [0.02, 7.28, 20.26], [4.2, 9.2, 20.61], [3.26, 6.54, 20.59], [0.8, 7.52, 21.98], [1.69, 10.12, 22.12], [2.57, 6.82, 22.37], [4.93, 9.38, 22.37], [4.09, 5.45, 22.96], [3.61, 8.21, 23.21], [0.13, 6.86, 23.82], [2.52, 9.63, 24.24], [1.85, 6.12, 23.98], [1.04, 8.49, 24.56], [2.56, 2.46, 42.32], [1.55, 0.68, 42.89], [0.45, 0.68, 40.96], [4.15, 2.46, 40.87], [2.92, 2.46, 39.02], [1.65, 0.69, 39.05], [0.44, 0.69, 37.19], [4.15, 2.46, 37.19], [2.93, 2.46, 35.34], [1.66, 0.69, 35.34], [0.44, 0.69, 33.48], [4.15, 2.46, 33.48], [2.93, 2.46, 31.63], [1.66, 0.69, 31.63], [0.4, 0.7, 29.83], [4.16, 2.48, 29.8], [2.89, 2.42, 28.01], [1.62, 0.67, 28.03], [0.6, 0.63, 26.08], [4.09, 2.38, 26.15], [2.56, 6.0, 42.32], [1.55, 4.23, 42.89], [0.45, 4.23, 40.96], [4.15, 6.0, 40.87], [2.92, 6.01, 39.02], [1.65, 4.23, 39.05], [0.44, 4.23, 37.19], [4.15, 6.01, 37.19], [2.93, 6.01, 35.34], [1.66, 4.23, 35.34], [0.44, 4.23, 33.48], [4.15, 6.01, 33.48], [2.93, 6.01, 31.63], [1.66, 4.23, 31.63], [0.48, 4.25, 29.7], [4.15, 6.0, 29.74], [2.96, 6.03, 27.83], [1.7, 4.22, 27.79], [0.44, 4.05, 25.79], [4.32, 6.02, 26.01], [2.56, 9.55, 42.32], [1.55, 7.78, 42.89], [0.45, 7.78, 40.96], [4.15, 9.55, 40.87], [2.92, 9.55, 39.02], [1.65, 7.78, 39.05], [0.44, 7.78, 37.19], [4.15, 9.55, 37.19], [2.93, 9.55, 35.34], [1.66, 7.78, 35.34], [0.44, 7.78, 33.48], [4.15, 9.55, 33.48], [2.93, 9.55, 31.63], [1.66, 7.78, 31.63], [0.45, 7.76, 29.76], [4.17, 9.54, 29.83], [2.88, 9.57, 28.08], [1.66, 7.8, 27.9], [0.51, 8.1, 26.0], [3.99, 9.64, 26.24]], "largest_force_eV_per_A": 0.047}, "run_times": ["structure search with the learned potential PET-MAD and D3 (160 atoms): 498 s on 16 vCPUs (AMD EPYC).", "r²SCAN+rVV10 potentials and edges of a bulk crystal in our DFT code, 2 runs (2 to 10 atoms): 5 s each on 16 vCPUs (AMD EPYC, Intel Xeon).", "HSE06 band edges of a bulk crystal in our DFT code, 2 runs (2 to 10 atoms): 7 to 9 s each on 16 vCPUs (AMD EPYC).", "r²SCAN+rVV10 relaxation of a slab in our DFT code, 3 runs (60 to 160 atoms): 41 to 769 s each on 16 vCPUs (AMD EPYC).", "r²SCAN+rVV10 single point of a slab in our DFT code, 3 runs (60 to 160 atoms): 16 to 116 s each on 16 vCPUs (AMD EPYC)."]}